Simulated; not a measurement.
{"subject": "Segregation of Ar to the Σ5 (310)[001] symmetric tilt boundary of Mo (bcc)", "series": ["Guests at the Σ5 (310)[001] symmetric tilt boundary of Mo (bcc), in which the guest changes", "Ar at the grain boundaries of Mo (bcc), in which the boundary changes", "Ar at the Σ5 (310)[001] symmetric tilt boundary of bcc metals, in which the host changes"], "method": "Plane-wave PAW r²SCAN, at a cutoff of 450 eV, with no spin–orbit coupling, zero-point energy or entropy. The periodic cell has 130 sites and one guest for every 0.78 nm² of the boundary, 9.3 Å from its images. Its size is fixed, and its second boundary, whose atoms are held, is 13.2 Å away. The learned potential PET-MAD proposed forms at the boundary from 56 starts. r²SCAN relaxed 7 of those forms, mostly the likeliest to be lowest. The perfect crystal, in a cell of 128 sites, was searched likewise. The starts had the guest both on sites and in holes, and an atom that it replaces goes to the perfect crystal. A guest beside a vacancy wasn't tried, and a large one may lie lower there. Relaxations ran to 0.015 eV/Å, looser than the program's default, on 5 k-points with a Gaussian smearing of 0.25 eV. Each energy is a single point on 26 k-points, at a smearing of 0.15 eV, with a search for lower electronic states, extrapolated to no smearing. In those the program solves a few k-points and interpolates to the rest, which isn't its default, and the search's trials take a coarser mesh. The other cells' meshes are about as dense. The other methods are such single points on r²SCAN's lowest structures, scaled to their own volume of Mo: PBEsol (330 eV, lengths × 0.9932) and RPBE (330 eV, lengths × 1.008). Neighbours are an element's atoms up to 1.25 times as far as its nearest. A segregation energy is a form's energy less that of the guest's lowest form in the perfect crystal, so a negative one means that the boundary binds it. Whether the guest would dissolve or precipitate isn't tested.", "known_errors": "In our tests on 14 cases in metals, twice the area moved the lowest segregation energy by 0.04 eV on average (6% of the mean size, and at most 0.20 eV), and the change in the work of separation by 0.05 eV on average (5% of the mean size, and at most 0.39 eV). Harder searches on other potentials found a form over 0.05 eV lower, in the bulk or at the boundary, in none of 40 random cases, and on the faces in 1 of 40.", "lab_check": "This sort missed its lab check, of segregation energies in metals. Differences between guests' enthalpies in one metal were off by 0.43 eV, or 139% of their measured size. The median of three of our higher-energy boundaries stood for a polycrystal. Ours is the lowest site's energy at 0 K, while a measurement is made hot, and averages over many sites.", "clean_boundary": {"method": "r²SCAN", "crystal": "bcc", "sigma": 5, "disorientation_deg": 36.87, "energy_J_m2": 1.835, "excess_volume_A": 0.24, "work_of_separation_J_m2": 4.91, "roomiest_hole_radius_A": 2.19, "roomiest_hole_radius_in_the_bulk_A": 1.76, "repeat_in_coincidence_cells": 1, "found_by": "A search of 1,734 trials on interatomic potentials, ranked by the learned PET-MAD, varied the grains' slide, the boundary's number of atoms and its repeat, at the crystal's composition. r²SCAN relaxed the lowest candidates, and this is the lowest of those that ended soundly, or the simplest that ties with it."}, "in_the_perfect_crystal": [{"form": "in place of Mo", "r²SCAN": {"site_without_the_guest": {"neighbours": "14 Mo at a mean 2.91 Å", "Voronoi_volume_A3": 15.6}, "guest_to_neighbours_A": {"Mo": [2.77, 2.77, 2.77, 2.77, 2.78, 2.78, 2.78, 2.78, 3.2, 3.2, 3.2, 3.2, 3.2, 3.2]}, "guest_Voronoi_volume_A3": 16.4, "largest_move_of_the_host_A": 0.05, "guest_Bader_charge_e": -0.3}}], "at_the_boundary": [{"form": "in place of Mo, on the plane (the roomiest site)", "such_places_per_nm2": 6.37, "r²SCAN": {"site_without_the_guest": {"neighbours": "12 Mo at a mean 2.95 Å", "Voronoi_volume_A3": 17.3}, "guest_to_neighbours_A": {"Mo": [2.63, 2.66, 2.69, 2.71, 3.04, 3.07, 3.17, 3.17, 3.27]}, "guest_Voronoi_volume_A3": 18.7, "largest_move_of_the_host_A": 0.19, "guest_Bader_charge_e": -0.25, "segregation_energy_eV": -1.83}}, {"form": "in place of Mo, 1.2 Å from the plane", "such_places_per_nm2": 12.74, "r²SCAN": {"site_without_the_guest": {"neighbours": "11 Mo at a mean 2.87 Å", "Voronoi_volume_A3": 16.4}, "guest_off_that_site_A": 0.41, "guest_to_neighbours_A": {"Mo": [2.4, 2.59, 2.71, 2.92, 2.95, 2.98]}, "guest_Voronoi_volume_A3": 18.2, "largest_move_of_the_host_A": 0.2, "guest_Bader_charge_e": -0.27, "segregation_energy_eV": -1.73}}, {"form": "in place of Mo, 1.5 Å from the plane", "such_places_per_nm2": 12.74, "r²SCAN": {"site_without_the_guest": {"neighbours": "13 Mo at a mean 2.90 Å", "Voronoi_volume_A3": 16.0}, "guest_off_that_site_A": 0.7, "guest_to_neighbours_A": {"Mo": [2.47, 2.48, 2.74, 2.76, 3.0, 3.07]}, "guest_Voronoi_volume_A3": 18.3, "largest_move_of_the_host_A": 0.5, "guest_Bader_charge_e": -0.25, "segregation_energy_eV": -1.39}}, {"form": "interstitial, on the plane", "such_places_per_nm2": 6.37, "r²SCAN": {"nearest_site_of_the_clean_cell_A": 1.54, "guest_to_neighbours_A": {"Mo": [2.46, 2.48, 2.51, 2.53, 2.59, 2.82]}, "guest_Voronoi_volume_A3": 16.6, "largest_move_of_the_host_A": 0.98, "guest_Bader_charge_e": -0.32, "segregation_energy_eV": -0.59}}, {"form": "in place of Mo, 3.1 Å from the plane (the tightest site)", "such_places_per_nm2": 12.74, "r²SCAN": {"site_without_the_guest": {"neighbours": "13 Mo at a mean 2.88 Å", "Voronoi_volume_A3": 15.6}, "guest_off_that_site_A": 0.35, "guest_to_neighbours_A": {"Mo": [2.47, 2.5, 2.59, 2.79, 2.84, 2.96, 2.98, 3.07]}, "guest_Voronoi_volume_A3": 16.3, "largest_move_of_the_host_A": 0.16, "guest_Bader_charge_e": -0.31, "segregation_energy_eV": -0.3}}, {"form": "interstitial, 1.0 Å from the plane", "such_places_per_nm2": 12.74, "r²SCAN": {"nearest_site_of_the_clean_cell_A": 1.35, "guest_to_neighbours_A": {"Mo": [2.38, 2.4, 2.46, 2.49, 2.68, 2.78]}, "guest_Voronoi_volume_A3": 16.0, "largest_move_of_the_host_A": 1.24, "guest_Bader_charge_e": -0.36, "segregation_energy_eV": -0.19}}], "lowest_form": {"segregation_energy_eV": {"r²SCAN": -1.83, "PBEsol": -1.5, "RPBE": -1.6}, "agreement": "The methods agree on the sign. In r²SCAN, PBEsol and RPBE the boundary binds the guest. They span 0.33 eV, or 18% of the largest."}, "cohesion": {"method": "The cell is parted at the weakest cut that was found for the clean boundary (others may be as weak) by 13 Å of vacuum, with a dipole correction, and relaxed. The change in the work of separation is the guest's energy on the faces less that in its lowest form at the boundary (Rice and Wang's measure), so a positive one strengthens it and a negative one embrittles it. This is ideal brittle parting, with no plasticity, and it matters only as far as the guest gathers there. r²SCAN relaxed 6 of the potential's forms on the faces.", "lab_check": "This sort passed its lab check, of the sign of a guest's effect on cohesion in metals. Most of those measurements are loose, and the size of the change is unchecked.", "with_the_guest_in_its_lowest_form_on_or_just_under_either_face": {"form": "added, 2.9 Å beyond the outermost plane of a face", "r²SCAN": {"guest_to_neighbours_A": {"Mo": [2.97]}, "largest_move_of_the_host_A": 0.05, "guest_Bader_charge_e": -0.02, "change_in_work_function_eV": -0.31, "segregation_energy_eV": -8.62}, "change_in_work_of_separation_eV_per_guest": {"r²SCAN": -6.79, "PBEsol": -6.42, "RPBE": -6.77}, "at_this_coverage": {"r²SCAN": {"J_m2": -1.39, "percent_of_the_clean_work": -28.2}}, "agreement": "The methods agree on the sign. In r²SCAN, PBEsol and RPBE it lowers the work of separation of the boundary. They span 0.37 eV, or 5% of the largest."}, "with_the_guest_left_where_that_cut_finds_it": {"form": "2.8 Å beyond the outermost plane of a face, with one Mo site left empty 3.9 Å away", "r²SCAN": {"site_without_the_guest": {"neighbours": "7 Mo at a mean 2.79 Å"}, "guest_off_that_site_A": 3.93, "guest_to_neighbours_A": {"Mo": [2.9]}, "largest_move_of_the_host_A": 0.14, "guest_Bader_charge_e": -0.02, "change_in_work_function_eV": -0.37, "segregation_energy_eV": -8.38}, "change_in_work_of_separation_eV_per_guest": {"r²SCAN": -6.54, "PBEsol": -6.14, "RPBE": -6.55}, "at_this_coverage": {"r²SCAN": {"J_m2": -1.34, "percent_of_the_clean_work": -27.2}}, "agreement": "The methods agree on the sign. In r²SCAN, PBEsol and RPBE it lowers the work of this parting, which isn't the easiest. They span 0.41 eV, or 6% of the largest."}}, "structure": {"about": "The lowest form at the boundary, relaxed in r²SCAN, in Å, from the guest outwards. The boundary is normal to z.", "cell": [[7.877, 4.982, 0.0], [-7.877, 4.982, 0.0], [0.0, 0.0, 26.391]], "atoms": "Ar 0.00 0.00 0.00; Mo -1.16 0.80 2.22; Mo 1.22 0.81 -2.22; Mo -1.05 -2.16 1.20; Mo 1.11 -2.15 -1.21; Mo -1.95 0.82 -2.19; Mo 2.00 0.82 2.18; Mo 0.48 2.88 1.23; Mo -0.42 2.89 -1.24; Mo -2.07 -2.23 -1.19; Mo -3.30 -0.14 -0.07; Mo 2.12 -2.23 1.18; Mo 3.33 -0.14 0.06; Mo -0.39 -1.18 -3.16; Mo 0.45 -1.18 3.15; Mo -2.62 2.75 1.18; Mo 2.67 2.75 -1.18; Mo -2.73 -1.16 3.10; Mo 2.79 -1.16 -3.11; Mo 0.40 1.81 4.14; Mo -0.34 1.81 -4.14; Mo -0.32 -4.14 -2.12; Mo 0.37 -4.14 2.12; Mo -3.52 -1.17 -3.13; Mo 3.58 -1.17 3.12; Mo -4.35 0.80 2.12; Mo -4.28 -2.16 1.19; Mo 4.41 0.80 -2.13; Mo 4.33 -2.16 -1.20; Mo -1.17 3.84 3.12; Mo 1.22 3.84 -3.12; Mo -2.74 1.81 4.12; Mo -1.18 -0.18 5.13; Mo 1.23 -0.18 -5.14; Mo 2.80 1.81 -4.12; Mo -1.19 -3.16 4.13; Mo 1.24 -3.16 -4.14; Mo -1.92 -0.18 -5.13; Mo 1.97 -0.18 5.13; Mo -1.93 -3.17 -4.14; Mo -5.08 0.83 -2.11; Mo 1.98 -3.17 4.13; Mo 5.13 0.83 2.11; Mo -3.49 1.81 -4.11; Mo 3.54 1.81 4.11; Mo -6.28 -0.13 -0.01; Mo 6.34 -0.13 0.01; Mo 0.39 -2.17 6.11; Mo -0.34 -2.17 -6.11; Mo -4.33 -0.18 5.11; Mo 4.38 -0.18 -5.11; Mo -5.91 -1.15 3.13; Mo -1.18 2.82 6.10; Mo 5.96 -1.15 -3.14; Mo 1.24 2.82 -6.11; Mo -1.91 2.82 -6.11; Mo 1.96 2.82 6.10; Mo -2.76 -2.16 6.10; Mo 2.81 -2.16 -6.11; Mo 0.38 0.82 7.12; Mo -0.33 0.82 -7.12; Mo -5.06 -0.17 -5.11; Mo 5.12 -0.17 5.10; Mo -3.49 -2.16 -6.12; Mo 3.54 -2.16 6.11; Mo -2.77 0.82 7.11; Mo 2.82 0.82 -7.11; Mo -3.48 0.83 -7.11; Mo 3.54 0.83 7.10; Mo -1.20 -1.18 8.10; Mo 1.25 -1.17 -8.11; Mo -1.19 -4.16 7.11; Mo 1.24 -4.16 -7.11; Mo -1.90 -1.17 -8.11; Mo 1.96 -1.17 8.10; Mo 0.38 3.81 8.10; Mo -0.32 3.81 -8.11; Mo -7.49 -0.17 5.11; Mo 7.54 -0.17 -5.12; Mo -4.35 -1.17 8.10; Mo -5.92 0.82 7.11; Mo 4.40 -1.17 -8.11; Mo 5.97 0.82 -7.11; Mo -1.20 1.83 9.08; Mo 1.26 1.83 -9.09; Mo -1.90 1.83 -9.09; Mo 1.95 1.83 9.08; Mo -5.05 -1.17 -8.11; Mo 0.38 -3.16 9.08; Mo -0.32 -3.15 -9.09; Mo 5.11 -1.17 8.10; Mo -2.77 -3.16 9.08; Mo 2.83 -3.16 -9.09; Mo 0.38 -0.18 10.09; Mo -0.32 -0.18 -10.10; Mo -4.35 1.82 9.09; Mo 4.40 1.82 -9.09; Mo -2.78 -0.18 10.09; Mo 2.83 -0.18 -10.09; Mo -3.47 -0.18 -10.09; Mo 3.53 -0.18 10.09; Mo -1.22 -2.16 11.09; Mo 1.28 -2.15 -11.09; Mo 0.35 2.83 11.09; Mo -0.30 2.83 -11.09; Mo -1.87 -2.15 -11.09; Mo 1.93 -2.16 11.09; Mo -5.93 -0.18 10.09; Mo 5.98 -0.18 -10.09; Mo -2.80 2.83 11.08; Mo 2.85 2.83 -11.09; Mo -6.62 -0.18 -10.09; Mo -1.13 0.83 12.00; Mo 1.18 0.83 -12.01; Mo 6.68 -0.18 10.09; Mo -4.37 -2.16 11.08; Mo 4.43 -2.15 -11.09; Mo -1.97 0.83 -12.01; Mo 2.02 0.83 12.00; Mo 0.45 -4.15 12.00; Mo -0.40 -4.15 -12.01; Mo -4.28 0.83 12.00; Mo 4.33 0.83 -12.01; Mo -5.12 0.83 -12.01; Mo 5.18 0.83 12.00; Mo 0.03 -1.21 13.19; Mo -3.12 -1.21 13.19; Mo 3.18 -1.21 13.19; Mo -1.55 3.77 13.19; Mo 1.60 3.77 13.19"}, "run_times": ["relaxations with the learned potential PET-MAD, which propose the guest's sites, 3 runs (128 to 130 atoms): 139 to 308 s each on 16 vCPUs (AMD EPYC).", "r²SCAN relaxation, 17 runs (128 to 131 atoms): 177 to 2,765 s each on 8 vCPUs (AMD EPYC, AMD EPYC 9755, Intel Xeon).", "r²SCAN single point, with a search for lower electronic states, in the DFT code, 8 runs (128 to 131 atoms): 340 to 1,125 s each on 16 vCPUs (AMD EPYC, Intel Xeon).", "r²SCAN single point, with a search for lower electronic states, in the DFT code, 3 runs (128 to 131 atoms): 34 to 83 s each on one H100.", "PBEsol stresses of the perfect crystal, for its lattice, in the DFT code (1 atoms): 5 s on 16 vCPUs (AMD EPYC).", "PBEsol single point, with a search for lower electronic states, in the DFT code, 3 runs (128 to 130 atoms): 483 to 551 s each on 16 vCPUs (Intel Xeon, Intel Xeon Platinum 8488C).", "PBEsol single point, with a search for lower electronic states, in the DFT code, 2 runs (128 to 130 atoms): 21 to 23 s each on one H200.", "RPBE stresses of the perfect crystal, for its lattice, in the DFT code (1 atoms): 4 s on 16 vCPUs (AMD EPYC).", "RPBE single point, with a search for lower electronic states, in the DFT code, 3 runs (128 to 130 atoms): 163 to 407 s each on 16 vCPUs (AMD EPYC).", "RPBE single point, with a search for lower electronic states, in the DFT code, 3 runs (128 to 131 atoms): 17 to 27 s each on one H100.", "RPBE single point, with a search for lower electronic states, in the DFT code (130 atoms): 35 s on one H200.", "r²SCAN relaxation, 7 runs (130 to 131 atoms): 16 to 61 s each on one H100.", "r²SCAN single point, with a search for lower electronic states, in the DFT code (130 atoms): 69 s on one H200.", "PBEsol single point, with a search for lower electronic states, in the DFT code, 2 runs (130 to 131 atoms): 31 s each on one H100."]}